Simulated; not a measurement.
{"series": "Paramagnetic pairs with La on a site of Al in α-Al₂O₃, at the charge -1", "what_changes": "its partner (a small v is a vacancy)", "about": "These values are gathered from the members' own records, and the series may have further members that aren't given here. A pair of members is compared in the methods that have both. The methods disagree on it if two put it in opposite orders, each by more than any stated margin, and it's otherwise too close to tell if one is within that margin. Signs are counted likewise. A percentage is null where the mean size is within the margin. Agreement between methods doesn't show that they're right.", "quantities": [{"quantity": "the principal hyperfine coupling of ²⁷Al, for the shell and along the axis where it's largest in HSE06, in MHz", "methods_and_checks": ["These are calculated by DFT in VASP, in HSE06, a dielectric-dependent PBE0, r²SCAN and PBEsol, all at HSE06's static structure, with no spin–orbit coupling. Even in the hybrids, a small isotropic part can be off by tens of per cent or more for that reason, as each record's tests on radicals show. Each cell has one k-point. For the same spin density a coupling goes as 1/S. Against measured couplings, HSE06's median error in size was 7% for nuclei other than transition-metal guests' own, which passed our check, and 39% for those, which missed it: d³ and d⁵ ions were too small, and the d⁷ and d⁸ ions of Co, Ni and Cu too large."], "members": [{"member": "C_O, S = 1/2", "HSE06": -42.3, "DD-PBE0": -43.8, "r²SCAN": -45.9, "PBEsol": -37.4}, {"member": "Ga_Al, S = 1/2", "note": "never the lowest charge", "HSE06": 8.11, "DD-PBE0": 7.07, "r²SCAN": 8.53, "PBEsol": 13.1}, {"member": "Hf_Al, S = 1", "HSE06": 18.7, "r²SCAN": 19.1, "PBEsol": 22.1}, {"member": "La_Al, S = 1/2", "HSE06": 57.7, "DD-PBE0": 53.3, "r²SCAN": 58.9, "PBEsol": 80.5}, {"member": "O_i, S = 1/2", "note": "never the lowest charge", "HSE06": -31.7, "DD-PBE0": -34.6, "r²SCAN": -26.4, "PBEsol": -22.1}, {"member": "Y_Al, S = 1/2", "HSE06": 53.5, "DD-PBE0": 50.2, "r²SCAN": 54.0, "PBEsol": 69.3}, {"member": "Zr_Al, S = 1", "note": "a small coupling of Zr is rough; the PAW file's error in its metal's a is large", "HSE06": 15.8, "DD-PBE0": 15.4, "r²SCAN": 16.2, "PBEsol": 18.1}, {"member": "v_O, S = 1/2", "HSE06": 699.0, "DD-PBE0": 700.0, "r²SCAN": 704.0, "PBEsol": 687.0}], "agreement": {"margin": 1.0, "all methods": {"on_each_member's_sign": {"agree": 8, "disagree": 0}, "on_each_pair's_order": {"agree": 28, "disagree": 0}}, "r²SCAN against HSE06": {"on_each_member's_sign": {"agree": 8, "disagree": 0}, "on_each_pair's_order": {"agree": 28, "disagree": 0}, "mean_difference": 1.2, "mean_absolute_difference_as_percent_of_the_mean_size": 1.8, "mean_absolute_difference_in_changes_between_members_as_percent_of_their_mean_size": 1.5}, "PBEsol against HSE06": {"on_each_member's_sign": {"agree": 8, "disagree": 0}, "on_each_pair's_order": {"agree": 28, "disagree": 0}, "mean_difference": 6.47, "mean_absolute_difference_as_percent_of_the_mean_size": 8.2, "mean_absolute_difference_in_changes_between_members_as_percent_of_their_mean_size": 5.7}, "DD-PBE0 against HSE06": {"on_each_member's_sign": {"agree": 7, "disagree": 0}, "on_each_pair's_order": {"agree": 21, "disagree": 0}, "mean_difference": -1.79, "mean_absolute_difference_as_percent_of_the_mean_size": 1.6, "mean_absolute_difference_in_changes_between_members_as_percent_of_their_mean_size": 1.0}}}, {"quantity": "the principal hyperfine coupling of ¹⁷O, for the shell and along the axis where it's largest in HSE06, in MHz", "methods_and_checks": ["These are calculated by DFT in VASP, in HSE06, a dielectric-dependent PBE0, r²SCAN and PBEsol, all at HSE06's static structure, with no spin–orbit coupling. Even in the hybrids, a small isotropic part can be off by tens of per cent or more for that reason, as each record's tests on radicals show. Each cell has one k-point. For the same spin density a coupling goes as 1/S. Against measured couplings, HSE06's median error in size was 7% for nuclei other than transition-metal guests' own, which passed our check, and 39% for those, which missed it: d³ and d⁵ ions were too small, and the d⁷ and d⁸ ions of Co, Ni and Cu too large."], "members": [{"member": "C_O, S = 1/2", "HSE06": -34.4, "DD-PBE0": -34.6, "r²SCAN": -37.4, "PBEsol": -34.8}, {"member": "Ga_Al, S = 1/2", "note": "never the lowest charge", "HSE06": -215.0, "DD-PBE0": -220.0, "r²SCAN": -214.0, "PBEsol": -194.0}, {"member": "Hf_Al, S = 1", "HSE06": -10.8, "r²SCAN": -11.1, "PBEsol": -11.5}, {"member": "La_Al, S = 1/2", "HSE06": -63.9, "DD-PBE0": -62.9, "r²SCAN": -63.6, "PBEsol": -73.0}, {"member": "O_i, S = 1/2", "note": "never the lowest charge", "HSE06": -244.0, "DD-PBE0": -253.0, "r²SCAN": -267.0, "PBEsol": -210.0}, {"member": "Y_Al, S = 1/2", "HSE06": -74.7, "DD-PBE0": -76.4, "r²SCAN": -74.9, "PBEsol": -70.3}, {"member": "Zr_Al, S = 1", "note": "a small coupling of Zr is rough; the PAW file's error in its metal's a is large", "HSE06": -9.06, "DD-PBE0": -9.24, "r²SCAN": -10.5, "PBEsol": -8.71}, {"member": "v_O, S = 1/2", "HSE06": -55.1, "DD-PBE0": -55.1, "r²SCAN": -55.9, "PBEsol": -56.5}], "agreement": {"margin": 1.0, "all methods": {"on_each_member's_sign": {"agree": 8, "disagree": 0}, "on_each_pair's_order": {"agree": 26, "disagree": 1, "too_close_to_tell": 1}}, "r²SCAN against HSE06": {"on_each_member's_sign": {"agree": 8, "disagree": 0}, "on_each_pair's_order": {"agree": 27, "disagree": 0, "too_close_to_tell": 1}, "mean_difference": -3.43, "mean_absolute_difference_as_percent_of_the_mean_size": 4.2, "mean_absolute_difference_in_changes_between_members_as_percent_of_their_mean_size": 6.8}, "PBEsol against HSE06": {"on_each_member's_sign": {"agree": 8, "disagree": 0}, "on_each_pair's_order": {"agree": 27, "disagree": 1}, "mean_difference": 6.02, "mean_absolute_difference_as_percent_of_the_mean_size": 10.1, "mean_absolute_difference_in_changes_between_members_as_percent_of_their_mean_size": 15.4}, "DD-PBE0 against HSE06": {"on_each_member's_sign": {"agree": 7, "disagree": 0}, "on_each_pair's_order": {"agree": 21, "disagree": 0}, "mean_difference": -2.15, "mean_absolute_difference_as_percent_of_the_mean_size": 2.5, "mean_absolute_difference_in_changes_between_members_as_percent_of_their_mean_size": 3.8}}}]}